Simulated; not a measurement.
{"reaction": "SiH2I2 + SiHCl3 → SiH2ISiCl3 + HI", "what": "Silylation in the gas: the SiCl3 of SiHCl3 takes the place of I on Si, and that leaves with its H.", "about": "One reaction of two uncharged molecules in the gas. The first is a precursor for atomic layer or chemical vapour deposition, a fragment of one or the product of its earlier exchanges, and the other a co-reactant, etchant, by-product or radical that it may meet. Such reactions run where doses overlap, and are only analogues of those on a surface. The reaction was listed by rule, so the same pair may react faster in another way, and its molecules may never have been made. Each is taken as a monomer, though some, such as BH3 and many of Al's, dimerise. Formulas show which atoms are joined, and no multiple bonds.", "method": {"program": "PySCF 2.15.1, in Gaussian basis sets with density fitting. Elements beyond Kr have scalar-relativistic core potentials, and lighter ones no relativity.", "search": "The learned potential OrbMol-v2 searched each molecule's shapes, conformers and spins. It sought the path from random guesses with the bonds half made, and by drawing the free molecules together, and followed each saddle down on both sides. Isomers of one complex are taken to interconvert freely.", "structures": "The lowest few forms of each molecule and the lowest path's saddles were relaxed in ωB97X-D3(BJ), in def2-TZVP with def2-SVP on C and H. So were that path's intermediates, and the reactants' complex and the deepest one where the potential binds them by over 34 kJ/mol, in one whole spin. That functional also gave the harmonic vibrations (by finite differences), the dipoles, the Mayer bond orders and the Hirshfeld charges, whose free atoms are spherical, spin-restricted Hartree–Fock ones.", "energies": "Single points on those structures in def2-TZVPD, with no counterpoise correction. ωB97M-V is the main method, and each molecule has the spin that is lowest in it. Open shells are unrestricted, and so is a singlet saddle, pair's complex or molecule with a partly filled d shell, where ωB97X-D3(BJ) finds that lower. Those states were tested for stability only in that functional, from which the others start. The d⁰ molecules of Cr, Ru and Os were tested too, unless a doubt says otherwise, but are taken as open shells only where all four functionals prefer that by 8 kJ/mol or more, since exact exchange favours it. Other singlet molecules are restricted and untested. r²SCAN has no exact exchange, and usually puts barriers too low. Spin–orbit coupling is left out, but for the levels of free O, OH and halogen atoms, which are from separate first-order PBE0 runs in our DFT code.", "CCSD(T)": "On restricted Hartree–Fock orbitals with a frozen core, in def2-TZVPP, plus MP2's change on going to def2-QZVPP. It isn't extrapolated to a complete basis. Transition metals' outer s and p shells, and the d shells of Ga to Br and In to I, are correlated in these valence bases with no counterpoise correction, which overbinds their saddles and complexes (by up to 26 kJ/mol, or 39%, in a few tests in MP2).", "thermal_terms": "Ideal gases at 1 bar, of rigid rotors with unscaled harmonic vibrations, each in one conformer. The entropy of modes under about 100 cm⁻¹ is damped by Grimme's formula. All the methods share these terms.", "rates": "Transition-state theory from the free reactants over each saddle, with Eckart's tunnelling. That is in series with their meeting, as hard spheres 5 Å across, and with the products' parting, by detailed balance with such a meeting (or for a single product, with its falling apart at kT/h). They're forward rates, in the limit of high pressure, with any complex in a steady state. An error of 10 kJ/mol changes one eightfold at 300 °C. The shared entropies' error can be tenfold too, and isn't in the spread."}, "known_errors": ["Against measurements on small molecules, ωB97M-V missed three of our five marks. Its reaction enthalpies are off by 7 kJ/mol on average (8%) in 27 cases with no transition metal, which passed, and by 20 (24%) in 14 with one, which missed. Its 16 rates of abstraction are off threefold on average, which passed. Its 12 other rates are off twentyfold, and their changes between like cases by 106%, which missed. The worst are its only two of transition metals: Ti(NMe2)4 with NH3 is ten million times too slow, for no known reason, and Fe(CO)4 with H2, which changes spin, 20,000 times too fast. Its 20 activation energies are off by 7 kJ/mol (42%), which missed. In that order CCSD(T), which lacks that Ti case, is off by 6%, 16%, elevenfold, eightfold and 21%. Four more cases have no calculated rate. Nearly all the rates are of silanes and germanes, and none is of Mo, W, Ru, Rh or Ir, nor of an exchange between centres, a silylation, an addition to an oxo or a transfer of O.", "In 47 random cases with a rate, most of them small, a separate search from other random starts gave one over ten times higher in 1 (2%), by 300,000 times, and over ten times lower in 2.", "DFT refines only the potential's lowest saddle for a stage, unless that fails. "], "molecules": {"SiH2I2": {"spin": "singlet", "reacting_bonds": ["Si–I 2.41 Å, order 1.18"], "charges_e": ["Si +0.24"], "dipole_D": 0.84, "symmetry_number": 2}, "SiHCl3": {"spin": "singlet", "reacting_bonds": ["H–Si 1.47 Å, order 0.94"], "dipole_D": 0.83, "symmetry_number": 3}, "SiH2ISiCl3": {"spin": "singlet", "reacting_bonds": ["Si–Si 2.31 Å, order 0.92"], "charges_e": ["Si +0.19"], "dipole_D": 1.24, "symmetry_number": 1}, "HI": {"spin": "singlet", "reacting_bonds": ["H–I 1.61 Å, order 0.99"], "dipole_D": 0.51, "symmetry_number": 1}}, "reaction_enthalpy_at_298_K_kJ_mol": {"ωB97M-V": 75.2, "PW6B95-D3(BJ)": 71.7, "PBE0-D3(BJ)": 66.5, "r²SCAN-D4": 71.9, "CCSD(T)": 74.4, "range": "8.7 kJ/mol, 12% of their mean size", "signs": "agree"}, "of_which_zero_point_kJ_mol": -9.0, "reaction_entropy_at_298_K_J_mol_K": -11.2, "ωB97M-V_reaction_free_energy_at_1_bar_kJ_mol": {"100 °C": 80.0, "200 °C": 81.8, "300 °C": 83.7, "400 °C": 85.5}, "paths": [{"whole_spin": "singlet", "tries": 192, "path": "The lowest found. A lower one may exist.", "stages": [{"saddle_between": "the reactants' complex and the products' complex, by descents in DFT", "imaginary_mode_cm-1": "786i", "enthalpy_over_the_free_reactants_at_298_K_kJ_mol": {"ωB97M-V": 238.1, "PW6B95-D3(BJ)": 214.6, "PBE0-D3(BJ)": 203.6, "r²SCAN-D4": 207.3, "CCSD(T)": 238.2, "range": "34.6 kJ/mol, 16% of their mean size", "signs": "agree"}, "of_which_zero_point_kJ_mol": -5.0, "entropy_at_298_K_J_mol_K": -163.9, "parting": ["Si–I 2.88 Å, order 0.54", "H–Si 1.73 Å, order 0.35"], "forming": ["Si–Si 2.67 Å, order 0.44", "H–I 2.12 Å, order 0.26"], "other_bonds_between_the_two": ["Si–H 1.66 Å, order 0.33", "I–Si 3.77 Å, order 0.12"], "charge_on_the_first_reactants_atoms_e": -0.16, "structure_Å": "I 0.00 0.00 0.00; Si -1.37 -1.02 -1.78; H -2.72 -0.61 -1.37; H -0.78 -2.35 -1.86; I -2.79 -1.93 -4.11; Cl -0.63 0.85 -5.40; Si -0.23 0.74 -3.43; H -1.36 -0.56 -3.37; Cl 1.71 0.25 -3.21; Cl -0.78 2.47 -2.56"}]}], "rates": {"°C": [100, 200, 300, 400], "log10_rate_constant_cm3_per_molecule_and_s": {"ωB97M-V": [-48.3, -41.2, -36.6, -33.3], "PW6B95-D3(BJ)": [-45.0, -38.6, -34.5, -31.5], "PBE0-D3(BJ)": [-43.4, -37.4, -33.5, -30.7], "r²SCAN-D4": [-44.0, -37.8, -33.8, -30.9], "CCSD(T)": [-48.3, -41.2, -36.6, -33.3], "range": [4.9, 3.8, 3.1, 2.6]}, "ωB97M-V_log10_chance_per_collision": [-38.6, -31.6, -27.1, -23.8], "ωB97M-V_limited_at_300_°C_by": "a saddle", "ωB97M-V_tunnelling_factor_at_the_highest_saddle": [1.5, 1.3, 1.2, 1.1]}, "run_times": ["search over shapes, conformers and spins, with the learned potential OrbMol-v2, 4 runs (2 to 8 atoms): 7 to 32 s each on 4 vCPUs (AMD EPYC, Intel Xeon).", "ωB97X-D3(BJ) relaxations and vibrations, and single points in four functionals, in PySCF, 2 runs (2 to 5 atoms): 11 to 118 s each on 4 vCPUs (AMD EPYC).", "ωB97X-D3(BJ) relaxations and vibrations, and single points in four functionals, in PySCF, 2 runs (5 to 8 atoms): 83 to 369 s each on 8 vCPUs (Intel Xeon).", "search for a reaction's path, with the learned potential OrbMol-v2, 2 runs (10 atoms): 124 to 443 s each on 16 vCPUs (AMD EPYC, Intel Xeon).", "ωB97X-D3(BJ) saddle search and vibrations, and single points in four functionals, in PySCF (10 atoms): 2,598 s on 8 vCPUs (Intel Xeon).", "CCSD(T) in a triple-zeta basis, and MP2 in that and a quadruple-zeta one, in PySCF (10 atoms): 1,763 s on 32 vCPUs (Intel Xeon).", "CCSD(T) in a triple-zeta basis, and MP2 in that and a quadruple-zeta one, in PySCF (5 atoms): 122 s on 8 vCPUs (AMD EPYC).", "CCSD(T) in a triple-zeta basis, and MP2 in that and a quadruple-zeta one, in PySCF, 2 runs (2 to 5 atoms): 5 to 143 s each on 4 vCPUs (AMD EPYC).", "CCSD(T) in a triple-zeta basis, and MP2 in that and a quadruple-zeta one, in PySCF (8 atoms): 1,175 s on 16 vCPUs (Intel Xeon)."]}